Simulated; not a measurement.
{"series": "Competing phases: perovskite AZrO₃ with 6 Sn for Zr in 8 formula units, with its cations in a quasi-random order, stress-free", "what_changes": "A", "about": "These values are gathered from the members' own records, and the series may have further members that aren't given here. A pair of members is compared in the methods that have both. The methods disagree on it if two put it in opposite orders, each by more than any stated margin, and it's otherwise too close to tell if one is within that margin. Signs are counted likewise. A percentage is null where the mean size is within the margin. Agreement between methods doesn't show that they're right.", "quantities": [{"quantity": "its energy over the compounds into which it could split, in meV per formula unit", "methods_and_checks": ["DFT in VASP at 0 K, in small ordered cells, from structures that the learned potential PET-MAD proposed. Each functional has its own relaxations, but for HSE06, which is on the r²SCAN+rVV10 structures. For such cells it has no check against measurements. A doped cell is one arrangement in one shape of cell, either of which can decide the sign of a change."], "members": [{"member": "Ba", "note": "As the cell repeats, its remaining Zr atoms form endless rows of sites under 4 Å apart.", "r²SCAN+rVV10": -53.6, "PBEsol": -61.1, "LDA": -61.9, "HSE06": -48.3}, {"member": "Sr", "note": "As the cell repeats, its remaining Zr atoms form endless rows of sites under 4 Å apart.", "r²SCAN+rVV10": -28.3, "PBEsol": -32.3, "LDA": -32.4, "HSE06": -27.4}], "agreement": {"margin": 1.5, "all methods": {"on_each_member's_sign": {"agree": 2, "disagree": 0}, "on_each_pair's_order": {"agree": 1, "disagree": 0}}, "PBEsol against r²SCAN+rVV10": {"on_each_member's_sign": {"agree": 2, "disagree": 0}, "on_each_pair's_order": {"agree": 1, "disagree": 0}, "mean_difference": -5.75, "mean_absolute_difference_as_percent_of_the_mean_size": 14.0, "mean_absolute_difference_in_changes_between_members_as_percent_of_their_mean_size": 13.8}, "LDA against r²SCAN+rVV10": {"on_each_member's_sign": {"agree": 2, "disagree": 0}, "on_each_pair's_order": {"agree": 1, "disagree": 0}, "mean_difference": -6.2, "mean_absolute_difference_as_percent_of_the_mean_size": 15.1, "mean_absolute_difference_in_changes_between_members_as_percent_of_their_mean_size": 16.6}, "HSE06 against r²SCAN+rVV10": {"on_each_member's_sign": {"agree": 2, "disagree": 0}, "on_each_pair's_order": {"agree": 1, "disagree": 0}, "mean_difference": 3.1, "mean_absolute_difference_as_percent_of_the_mean_size": 7.6, "mean_absolute_difference_in_changes_between_members_as_percent_of_their_mean_size": 17.4}}}]}